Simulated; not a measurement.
{"material": "Pa-3 PdAs₂(111) on R-3m GeSb₂Te₄(0001)", "family": "metals on semiconductors and insulators", "design": {"substrate": "GeSb2Te4", "film": "PdAs2", "fit": 1}, "method": "One abrupt interface between two stoichiometric slabs in vacuum, at 0 K, with the film strained to the substrate. Indices are on the axes of each space group's standard setting. Each crystal was relaxed beforehand in r²SCAN+rVV10 in VASP. The learned potential PET-MAD ranked its faces and endings, and with D3 chose the arrangement, and but for magnetic metals and some other magnets set the film's thinning and inner displacements and each slab's far face, which DFT holds as they are. r²SCAN+rVV10 in our DFT code (PAW, 480 eV, dipole correction) relaxed up to 6 Å on each side of the interface, and the same atoms of each slab alone, for up to three pairs of endings. The values are those of the pair with the highest work of separation less the cost of its two cuts, which is the potential's less what the bare slabs gain in DFT. Band edges are those of the unstrained bulk crystals in HSE06, plus any spin–orbit shift, lined up by the atoms' potentials in each slab's middle, and followed to the interface along any field there. The spin–orbit shifts of GeSb₂Te₄ are HSE06's own, on that build. They're how far the whole zone's edges move, against the mean potential, when the coupling is turned on.", "check_against_measurements": {"summary": "The barriers were compared with published measurements on 249 pairs, whatever face was measured and with a pair's two barriers related by its measured gap, and were 0.45 eV off for electrons and 0.53 for holes (root mean square), with the largest misses on wide gaps. Their differences between two substrates under one metal beat predicting none, though for electrons only narrowly without the gaps of over 5 eV, but those between two metals on one substrate didn't: they were 0.44 eV off against 0.38, though 70% of those measured at 0.2 eV or more had the right sign. The works were compared with those of 62 pairs, mostly from liquid drops on ceramics or glass and then raised by 28% (the median by which the solid metals' calculated surface energies exceed their liquids' measured surface tensions), and were 0.76 J/m² too high on average, most of all on nitrides, SiC and diamond, and their differences were worse than predicting none (1.04 against 0.54 J/m²). The dipole is unchecked. Where two metals' barriers were calculated to differ by 0.65 eV or more, the measured difference was typically a third of that, so a ranking of metals is the calculation's, and may not hold in real contacts. The 25 electron barriers that were calculated at 0.6 eV or less, with 1.5 eV or more for holes, were 0.5 eV too low on average. About a fifth of the library was added after this comparison: most of its magnets, ordered alloys and semimetals, every crystal of over 24 atoms, and those with Pr, Nd or a noble gas. Eleven electron barriers with those metals, seven of them Cr's, were then 0.77 eV off, or 0.43 without Cr on BN, which was 2.2 eV too low. Three more were stopped unfinished.", "properties": {"electron barrier": {"bar": "missed, with an error in a change of substrate of 0.63 eV, against a bar of 0.40 and 1.31 for predicting no change", "least_change_taken_as_resolved": "0.65 eV"}, "hole barrier": {"bar": "missed, with an error in a change of substrate of 0.80 eV, against a bar of 0.40 and 1.71 for predicting no change", "least_change_taken_as_resolved": "0.8 eV"}}, "failed": {"a barrier's change between two metals on one substrate": "an error of 0.44 eV, against a bar of 0.40 and 0.38 for predicting no change", "work of separation": "an error in a change of 1.04 J/m², against a bar of 0.45 and 0.54 for predicting no change"}}, "known_limit": "Against measurements of liquid metals on crystals with a gap, this method's works of separation did worse than predicting no change. They are those of ideal, clean faces, and can be many times the measured ones, above all on diamond, SiC and nitrides. Our DFT code often warns that a k-mesh, which is shifted off Γ, lacks the crystal's symmetry. For 107 bulk crystals with that warning, the HSE06 gaps were within 0.1 eV of VASP's. Its effect on the slabs is untested.", "warnings": ["GeSb₂Te₄ is a small ordered cell, which stands for a crystal whose mixed atoms are usually disordered. Its gap and band edges may differ from a random one's by a few tenths of an eV.", "Nothing tests how far the two crystals would react in time, or whether this interface could be grown. Other faces, endings or oxygen contents can give very different values."], "caution": "Some of these results are doubtful; see the notes after them.", "substrate": {"formula": "GeSb2Te4", "space_group": "R-3m", "lattice_lengths_A": [4.26, 4.26, 41.25], "face": "(0001)", "cells_in_the_ending": 1, "outer_planes_before_relaxing": "Te, Sb at 1.7 Å", "on_the_relaxed_bare_face": "each element's outermost atom lies at a depth of 0.0 Å for Te, 1.7 Å for Sb and 5.4 Å for Ge", "hse06_gap_eV": 0.12, "r2scan_rvv10_gap_without_spin_orbit_coupling_eV": 0.31, "spin_orbit_coupling_included": true, "bare_ionisation_energy_eV": 4.61, "bare_electron_affinity_eV": 4.48}, "film": {"formula": "PdAs2", "space_group": "Pa-3", "lattice_lengths_A": [6.01, 6.01, 6.01], "face": "(111)", "cells_in_the_ending": 1, "outer_planes_before_relaxing": "As, Pd₄ at 0.5 Å, As at 1.0 Å, As₃ at 1.9 Å", "on_the_relaxed_bare_face": "each element's outermost atom lies at a depth of 0.0 Å for As and 0.6 Å for Pd", "note": "The lattice lengths are the unstrained crystal's, and the bare levels the strained film's.", "bare_work_function_eV": 4.55}, "fit": "1 cell of PdAs₂(111) on 4 of GeSb₂Te₄(0001), with [01-1] along [1-210], in 62.9 Å² and 104 atoms; the film is strained by +0.2% and +0.2% in the plane and −0.2% along its normal", "values": {"electron_barrier_eV": -0.09, "hole_barrier_eV": 0.21, "work_of_separation_J_per_m2": 0.83, "shortest_distance_across_A": 2.66, "interface_dipole_eV": 0.15}, "standard_errors": {"electron_barrier_eV": 0.09, "hole_barrier_eV": 0.09, "interface_dipole_eV": 0.09}, "definitions": {"electron_barrier_eV": "The substrate's conduction edge less the Fermi level.", "hole_barrier_eV": "The Fermi level less the substrate's valence edge.", "work_of_separation_J_per_m2": "The energy to part the interface into two relaxed slabs, with the film still strained.", "shortest_distance_across_A": "The shortest distance between an atom of the substrate and one of the film.", "interface_dipole_eV": "How far joining raises the film's levels against the substrate's, from where a common vacuum level puts them.", "standard_errors": "Rough allowances for tied endings, a field in a slab, charge in r²SCAN's bands or a semimetal's gap on the k-mesh. They aren't statistical, and leave out the method's own error."}, "search": ["the learned potential PET-MAD, with D3's dispersion, relaxed 48 placings of 3 pairs of endings, and has a work of separation of 0.94 J/m² for this one", "GeSb₂Te₄ ends, before relaxing and in one cell of its face, in Te, Sb at 1.7 Å", "PdAs₂ ends, before relaxing and in one cell of its face, in As, Pd₄ at 0.5 Å, As at 1.0 Å, As₃ at 1.9 Å"], "other_endings": ["in the same DFT with PdAs₂ ending in As₃, As at 0.8 Å, Pd₄ at 1.3 Å, As at 1.9 Å, which ranks 0.35 J/m² behind: electron barrier 0.23 eV, hole barrier −0.11 eV, dipole +0.18 eV and work of separation 0.55 J/m², with a bare work function of 4.90 eV for PdAs₂ and As–Te nearest across (its joined cell's furthest atom, of As, moved 0.99 Å; less sure, for charge in r²SCAN's own bands and a negative barrier)", "in the same DFT with PdAs₂ ending in As₃, As₃ at 0.8 Å, As at 1.6 Å, Pd₄ at 2.1 Å, which ranks 0.45 J/m² behind: electron barrier 0.10 eV, hole barrier 0.02 eV, dipole +0.31 eV and work of separation 0.37 J/m², with a bare work function of 4.89 eV for PdAs₂ and As–Te nearest across (its joined cell's furthest atom, of As, moved 0.97 Å; less sure, for charge in r²SCAN's own bands)"], "bonding": "shortest distance across 2.66 Å (Pd–Te, the film's atom first); contacts within 1.17 times their covalent radii and 0.7 Å of both atoms' shortest: Pd–Te 6.4 per nm² at 2.66–2.71 Å", "structure": {"cell_A": [[8.52, 0.0, 0.0], [-4.26, 7.378, 0.0], [0.0, 0.0, 53.76]], "symbols": "Te Sb Te Ge Te Sb Te Te Sb Te Ge Te Sb Te Te Sb Te Ge Te Sb Te Te Sb Te Ge Te Sb Te Te Sb Te Ge Te Sb Te Te Sb Te Ge Te Sb Te Te Sb Te Ge Te Sb Te Te Sb Te Ge Te Sb Te As As As As As As As Pd Pd Pd Pd As As As As As As As As Pd Pd Pd Pd As As As As As As As As Pd Pd Pd Pd As As As As As As As As Pd Pd Pd Pd As", "substrate_atoms": 56, "positions_from_the_learned_potential_A": [[0.0, 2.46, 7.05], [2.14, 1.23, 8.75], [0.0, 0.0, 10.76], [-0.0, 2.46, 12.42], [2.13, 1.23, 14.11], [2.13, 3.69, 16.12], [-0.0, 2.46, 17.82], [2.13, 1.23, 20.77], [0.0, 0.0, 22.47], [0.0, 2.46, 24.48], [2.13, 1.23, 26.17], [2.13, 3.67, 27.84], [0.02, 2.44, 29.82], [2.12, 1.23, 31.59], [-2.13, 6.15, 7.05], [0.01, 4.92, 8.75], [-2.13, 3.69, 10.76], [-2.13, 6.15, 12.42], [-0.0, 4.92, 14.11], [-0.0, 7.38, 16.12], [-2.13, 6.15, 17.82], [-0.0, 4.92, 20.77], [-2.13, 3.69, 22.47], [-2.13, 6.15, 24.48], [-0.0, 4.92, 26.17], [4.24, 0.01, 27.84], [-2.14, 6.17, 29.81], [0.02, 4.94, 31.53], [4.26, 2.46, 7.05], [6.4, 1.23, 8.75], [4.26, 0.0, 10.76], [4.26, 2.46, 12.42], [6.39, 1.23, 14.11], [6.39, 3.69, 16.12], [4.26, 2.46, 17.82], [6.39, 1.23, 20.77], [4.26, 0.0, 22.47], [4.26, 2.46, 24.48], [6.39, 1.23, 26.17], [6.39, 3.69, 27.87], [4.23, 2.44, 29.82], [6.39, 1.19, 31.52], [2.13, 6.15, 7.05], [4.27, 4.92, 8.75], [2.13, 3.69, 10.76], [2.13, 6.15, 12.42], [4.26, 4.92, 14.11], [4.26, 7.38, 16.12], [2.13, 6.15, 17.82], [4.26, 4.92, 20.77], [2.13, 3.69, 22.47], [2.13, 6.15, 24.48], [4.26, 4.92, 26.17], [0.02, 0.01, 27.84], [2.12, 6.14, 29.81], [4.22, 4.94, 31.53], [4.69, 1.25, 46.7], [0.95, 3.54, 46.7], [-3.43, 6.53, 46.71], [3.24, 3.08, 45.79], [0.09, 1.36, 45.79], [-1.12, 6.88, 45.79], [2.15, 6.23, 45.35], [2.15, 1.31, 44.34], [0.1, 4.93, 44.64], [4.31, 5.11, 44.64], [6.31, 1.28, 44.64], [-2.11, 3.77, 44.09], [-3.3, 6.88, 43.17], [4.32, 1.19, 43.17], [1.18, 3.25, 43.17], [7.5, 0.67, 42.45], [0.05, 6.26, 42.45], [3.18, 4.39, 42.45], [-2.11, 3.77, 41.61], [2.15, 6.23, 41.09], [4.28, 2.54, 41.09], [0.02, 2.54, 41.09], [-2.1, 6.23, 41.09], [2.15, 1.31, 40.57], [1.01, 4.44, 39.76], [4.28, 6.14, 39.76], [5.43, 0.74, 39.76], [-0.96, 5.57, 38.95], [4.28, 3.86, 38.95], [7.4, 1.88, 38.95], [2.15, 1.31, 38.15], [-2.1, 3.77, 37.63], [0.02, 0.09, 37.63], [4.29, 0.08, 37.62], [2.17, 3.78, 37.63], [2.16, 6.23, 37.03], [5.27, 1.98, 36.27], [0.03, 3.68, 36.28], [-3.09, 5.67, 36.28], [3.26, 3.09, 35.45], [0.05, 1.38, 35.45], [-1.11, 6.84, 35.45], [2.16, 6.23, 34.6], [2.15, 1.31, 34.22], [0.0, 5.01, 34.21], [4.3, 4.97, 34.2], [6.43, 1.33, 34.19], [-2.1, 3.77, 33.74]], "relaxed_positions_A": [[0.0, 2.46, 7.05], [2.14, 1.23, 8.75], [0.0, 0.0, 10.76], [0.0, 2.46, 12.42], [2.13, 1.23, 14.11], [2.13, 3.69, 16.12], [0.0, 2.46, 17.82], [2.13, 1.23, 20.77], [0.0, 0.0, 22.47], [0.0, 2.46, 24.48], [2.13, 1.23, 26.17], [2.15, 3.66, 27.85], [0.01, 2.45, 29.83], [2.15, 1.22, 31.57], [-2.13, 6.15, 7.05], [0.01, 4.92, 8.75], [-2.13, 3.69, 10.76], [-2.13, 6.15, 12.42], [0.0, 4.92, 14.11], [0.0, 7.38, 16.12], [-2.13, 6.15, 17.82], [0.0, 4.92, 20.77], [-2.13, 3.69, 22.47], [-2.13, 6.15, 24.48], [0.0, 4.92, 26.17], [4.26, -0.01, 27.84], [-2.13, 6.17, 29.82], [0.05, 4.95, 31.56], [4.26, 2.46, 7.05], [6.4, 1.23, 8.75], [4.26, 0.0, 10.76], [4.26, 2.46, 12.42], [6.39, 1.23, 14.11], [6.39, 3.69, 16.12], [4.26, 2.46, 17.82], [6.39, 1.23, 20.77], [4.26, 0.0, 22.47], [4.26, 2.46, 24.48], [6.39, 1.23, 26.17], [6.4, 3.68, 27.85], [4.24, 2.45, 29.82], [6.4, 1.17, 31.56], [2.13, 6.15, 7.05], [4.27, 4.92, 8.75], [2.13, 3.69, 10.76], [2.13, 6.15, 12.42], [4.26, 4.92, 14.11], [4.26, 7.38, 16.12], [2.13, 6.15, 17.82], [4.26, 4.92, 20.77], [2.13, 3.69, 22.47], [2.13, 6.15, 24.48], [4.26, 4.92, 26.17], [0.03, 0.03, 27.84], [2.14, 6.14, 29.88], [4.26, 4.91, 31.56], [4.69, 1.24, 46.71], [0.94, 3.54, 46.7], [-3.43, 6.52, 46.71], [3.23, 3.08, 45.79], [0.08, 1.36, 45.8], [-1.12, 6.88, 45.79], [2.15, 6.23, 45.35], [2.15, 1.31, 44.35], [0.1, 4.93, 44.64], [4.3, 5.11, 44.64], [6.31, 1.28, 44.64], [-2.11, 3.77, 44.1], [-3.3, 6.87, 43.18], [4.32, 1.18, 43.18], [1.17, 3.25, 43.18], [7.49, 0.66, 42.45], [0.04, 6.26, 42.45], [3.18, 4.39, 42.45], [-2.11, 3.77, 41.62], [2.15, 6.23, 41.09], [4.28, 2.54, 41.1], [0.02, 2.54, 41.09], [-2.11, 6.23, 41.09], [2.15, 1.31, 40.57], [1.01, 4.44, 39.77], [4.28, 6.13, 39.77], [5.43, 0.74, 39.77], [-0.96, 5.57, 38.97], [4.28, 3.87, 38.98], [7.39, 1.88, 38.97], [2.15, 1.31, 38.15], [-2.11, 3.77, 37.65], [0.01, 0.09, 37.63], [4.28, 0.07, 37.63], [2.16, 3.77, 37.63], [2.16, 6.23, 37.06], [5.24, 2.0, 36.3], [0.01, 3.62, 36.3], [-3.05, 5.68, 36.3], [3.25, 3.1, 35.47], [0.05, 1.35, 35.42], [-1.08, 6.84, 35.44], [2.16, 6.2, 34.64], [2.17, 1.31, 34.23], [0.01, 4.97, 34.27], [4.31, 4.96, 34.27], [6.4, 1.32, 34.25], [-2.11, 3.75, 33.67]], "largest_force_eV_per_A": 0.015}, "notes_on_the_results": {"warnings": ["Spin–orbit coupling may close or invert GeSb₂Te₄'s gap, so its edges may be out by a few tenths of an eV.", "A negative barrier's size isn't reliable, since the edges were corrected after the charge had settled, and the k-mesh misses the band's extremum. It means that there is little or no barrier, and that the other is about the gap.", "The comparison with measurements had no search of the whole zone, and took every spin–orbit shift from r²SCAN, so it doesn't test how the edges of GeSb₂Te₄ are found here."]}, "run_times": ["structure search with the learned potential PET-MAD and D3 (104 atoms): 187 s on 16 vCPUs (AMD EPYC).", "r²SCAN+rVV10 potentials and edges of a bulk crystal in our DFT code (7 atoms): 18 s on 16 vCPUs (Intel Xeon).", "HSE06 band edges of a bulk crystal in our DFT code (7 atoms): 31 s on 16 vCPUs (AMD EPYC).", "r²SCAN+rVV10 relaxation of a slab in our DFT code, 7 runs (48 to 104 atoms): 48 to 308 s each on 16 vCPUs (AMD EPYC).", "r²SCAN+rVV10 single point of a slab in our DFT code, 7 runs (48 to 104 atoms): 63 to 340 s each on 16 vCPUs (AMD EPYC).", "HSE06 band edges of GeSb₂Te₄, at listed points and over the zone, in our DFT code (7 atoms): 35 s on 16 vCPUs (Intel Xeon).", "HSE06 band edges of GeSb₂Te₄ over the zone, without and with spin–orbit coupling, each started from r²SCAN, in our DFT code (7 atoms): 131 s on 16 vCPUs (Intel Xeon)."]}